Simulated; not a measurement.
{"formula": "BaSrSn4", "space_group": "P2/m", "property": "orbital make-up of the electronic states", "method": {"name": "r²SCAN, with Löwdin's projections of the states", "program": "our DFT code", "known_error": "In our tests on 61 crystals, our DFT code and VASP agreed within 0.05 eV on a centre and 1 point on a share nine times in ten, but another choice of orbitals often changes a share by 10 to 60% of itself, and typically moves a centre by 0.1 eV, or by 0.3 for an early metal's d and 0.7 for a metal's p."}, "notes": ["Our DFT code projects the states on free atoms' orbitals, made orthogonal by Löwdin's method, and our own script averages over energy, so counts and shares are approximate.", "A shell's centre is the mean energy of the middle 80% of its filled states, over all its element's atoms, and its marks are the means around their 10% and 90% points. Its count includes its share of the bonds, so a formally empty shell has one too.", "Energies are from the Fermi level, and states are counted down to −17 eV. A shell may have gaps between its marks, so its centre is a mean and needn't be a level. Weight in a distant band can pull a mark far out, and the centre too.", "Densities of states are of both spins, and are converged to about 5%, except beside narrow peaks and in dips. Those at the Fermi level are averaged over about 0.1 eV, so beside a steep edge they take in its tail.", "The rest of the states lies in shells that aren't named, such as most elements' outer s, or in no orbital, as between the atoms. Most metals' empty p shells aren't projected on, so their neighbours' counts and shares take in part of that weight.", "The empty d shells of Ba and Sr are projected on for the shares, and not for the counts.", "The d shells of Ba and Sr are wide enough to take in part of the neighbours' states, so their weight at the Fermi level can be too high.", "These states are calculated without spin–orbit coupling, which would split Ba 5p and Sn 5p."], "structure": {"cell": {"a": 5.547, "b": 4.646, "c": 8.037, "beta": 90.16}, "sites": [["Ba", "1a", 0, 0, 0], ["Sr", "1f", 0, 0.5, 0.5], ["Sn", "2m", 0.3804, 0, 0.6608], ["Sn", "2n", 0.4039, 0.5, 0.172]], "relaxed_in": "r²SCAN", "starting_structure": "a guess, made by putting other elements into another crystal's structure, and relaxing or resizing it with learned potentials"}, "values": {"filled_shells": {"Ba 5p": {"electrons_per_atom": 5.9, "centre_eV": -14.55, "lower_mark_eV": -14.6, "upper_mark_eV": -14.3}, "Sn 5s": {"electrons_per_atom": 1.5, "centre_eV": -7.78, "lower_mark_eV": -9.9, "upper_mark_eV": -4.2}, "Sn 5p": {"electrons_per_atom": 3.1, "centre_eV": -2.86, "lower_mark_eV": -7.1, "upper_mark_eV": -1.3}}, "states_at_the_fermi_level_per_eV_per_atom": 0.059, "mean_states_per_eV_per_atom_in_ranges_from_the_fermi_level": {"−1.5 to 0 eV": 0.26, "−0.3 to 0 eV": 0.044, "0 to 0.3 eV": 0.092, "0 to 1.5 eV": 0.62}, "shares_at_the_fermi_level_percent": {"Sn 5p": 45, "Sn 5s": 16, "Sr 4d": 16, "Ba 5d": 14, "the rest": 9}, "states_at_the_fermi_level_per_eV_per_atom_of_its_element": {"Ba 5d": 0.048, "Sr 4d": 0.057, "Sn 5s": 0.014, "Sn 5p": 0.039}}, "ground_state": {"method": "r²SCAN", "program": "our DFT code", "energy_above_hull_meV_per_atom": 6, "magnetic_order": "none"}, "notes_on_the_results": {"notes": ["Within 1.5 eV of the Fermi level the density of states, per eV and atom and averaged over about 0.1 eV, is highest (1.02) at +1.25 eV. Within 1.5 eV of the Fermi level it is lowest (0.035) at −0.05 eV."]}, "run_times": {"this_property": ["Our DFT code, r²SCAN single point with density of states, 2 runs (6 atoms, 168 k-points, 1,344-point k-mesh for the density of states): 26 to 28 s each on 16 vCPUs (AMD EPYC).", "Of these, the runs added for the analysis of the shells (methods run: r²SCAN) used 7.5 vCPU-minutes.", "Of these, the runs added for the analysis of the Fermi level (methods run: r²SCAN) used 6.9 vCPU-minutes.", "A calculation may also rest on runs that weren't added for it."]}}